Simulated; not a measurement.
{"material": "amorphous Si₅₀Al₂₆Y₂₄ oxynitride with 31% N", "family": "silicate, aluminate and oxynitride glasses", "design": {"Al": 26, "Mg": 0, "Sr": 0, "La": 0, "Y": 24, "Sc": 0, "Ta": 0, "Ti": 0, "nitrogen": 31}, "nominal_atomic_percent": {"Si": 19.88, "Al": 10.34, "Y": 9.54, "O": 41.57, "N": 18.68}, "method": "One small cell of this glass, which a learned potential quenched from the melt. r²SCAN in the DFT code relaxed the atoms without spin, in a cell whose volume the potential had set, and HSE06 was run on the result. A gap lies between a cell's highest filled and lowest empty levels at Γ, so tail and defect states count. The formation energy is from the elements' crystals and O₂ and N₂ molecules, with no correction. The quench is many orders of magnitude faster than any real melt's, and the glass has no hydrogen or pores, so a deposited film may be denser or lighter. This composition may crystallise, unmix or lose nitrogen when it is really melted.", "check_against_measurements": "None of these values has been checked against measurements.", "atoms_in_the_cell": {"Al": 8, "N": 15, "O": 32, "Si": 16, "Y": 7}, "shows_crystalline_order": false, "formation_energy_ev_per_atom": -2.523, "r2scan_gap_ev": 3.549, "hse06_gap_ev": 4.427, "relaxation": {"converged": true, "steps": 6, "energy_change_ev": -0.111, "largest_force_left_ev_per_angstrom": 0.036}, "structure_from_the_learned_potential": {"cubic_cell_side_angstrom": 9.929, "positions_angstrom": {"Al": [[5.554, 7.444, 9.754], [9.531, 0.792, 6.991], [9.635, 3.119, 4.426], [3.731, 2.332, 1.232], [3.737, 3.232, 7.114], [7.761, 2.939, 6.24], [6.004, 1.615, 2.096], [2.166, 7.515, 2.889]], "N": [[5.65, 9.201, 6.292], [9.066, 7.427, 0.111], [3.682, 4.434, 5.376], [4.614, 8.823, 8.945], [0.255, 4.716, 0.694], [1.158, 3.811, 3.446], [5.202, 1.371, 0.488], [0.5, 1.814, 1.208], [5.09, 4.594, 7.498], [4.956, 1.577, 7.799], [1.037, 6.701, 8.225], [7.813, 3.929, 7.809], [5.143, 3.343, 2.208], [8.819, 9.338, 2.174], [3.728, 7.053, 6.82]], "O": [[9.153, 6.665, 2.594], [0.941, 9.329, 9.518], [2.449, 3.941, 8.189], [6.179, 2.195, 5.514], [8.051, 8.047, 4.503], [7.698, 1.822, 1.651], [2.799, 1.215, 9.597], [2.875, 9.434, 7.082], [5.498, 0.279, 3.201], [3.124, 1.182, 2.389], [6.156, 5.694, 2.611], [8.011, 3.897, 4.717], [1.569, 6.915, 1.36], [6.576, 6.567, 8.487], [9.289, 8.726, 7.472], [1.019, 5.129, 5.768], [7.654, 1.072, 7.067], [0.242, 1.648, 8.461], [5.852, 6.256, 5.355], [2.594, 3.657, 1.074], [9.55, 2.542, 6.164], [0.817, 0.148, 5.898], [6.587, 8.016, 1.173], [4.643, 5.999, 0.568], [6.467, 4.326, 0.062], [2.631, 2.106, 6.268], [3.207, 0.022, 4.692], [3.706, 8.408, 2.743], [0.846, 8.253, 3.859], [2.528, 6.262, 4.006], [9.307, 1.584, 3.693], [7.821, 9.822, 9.591]], "Si": [[2.353, 0.591, 5.945], [4.535, 5.69, 6.288], [4.295, 8.586, 7.244], [0.17, 8.027, 8.801], [9.907, 6.319, 1.16], [9.127, 1.134, 2.184], [1.129, 1.009, 9.703], [4.384, 0.629, 9.152], [5.57, 4.8, 1.382], [1.048, 3.532, 1.687], [5.961, 0.937, 6.578], [9.227, 8.137, 3.352], [2.129, 4.768, 4.572], [3.847, 0.064, 3.23], [8.067, 8.677, 0.747], [6.512, 4.867, 8.375]], "Y": [[5.835, 4.148, 4.259], [2.562, 5.565, 9.595], [7.215, 1.964, 9.299], [0.328, 4.162, 7.719], [5.993, 7.751, 3.42], [1.56, 7.41, 6.159], [7.37, 7.817, 6.635]]}}, "structure_relaxed_by_dft": {"cubic_cell_side_angstrom": 9.929, "positions_angstrom": {"Al": [[5.547, 7.442, 9.77], [9.55, 0.798, 6.981], [9.633, 3.125, 4.406], [3.736, 2.342, 1.264], [3.73, 3.261, 7.101], [7.774, 2.93, 6.234], [6.018, 1.603, 2.107], [2.158, 7.508, 2.868]], "N": [[5.687, 9.183, 6.358], [9.027, 7.42, 0.086], [3.67, 4.424, 5.375], [4.598, 8.813, 8.974], [0.264, 4.718, 0.672], [1.148, 3.823, 3.429], [5.192, 1.366, 0.521], [0.507, 1.82, 1.207], [5.095, 4.589, 7.478], [4.989, 1.554, 7.845], [1.006, 6.721, 8.193], [7.808, 3.94, 7.795], [5.144, 3.349, 2.228], [8.828, 9.34, 2.156], [3.735, 7.043, 6.841]], "O": [[9.12, 6.664, 2.573], [0.913, 9.319, 9.539], [2.451, 3.975, 8.184], [6.16, 2.175, 5.528], [8.045, 8.049, 4.48], [7.702, 1.828, 1.661], [2.789, 1.2, 9.595], [2.897, 9.434, 7.101], [5.494, 0.27, 3.209], [3.114, 1.201, 2.424], [6.175, 5.686, 2.616], [8.006, 3.869, 4.7], [1.525, 6.939, 1.346], [6.557, 6.577, 8.476], [9.259, 8.754, 7.47], [1.033, 5.157, 5.748], [7.683, 1.116, 7.066], [0.268, 1.636, 8.444], [5.834, 6.265, 5.334], [2.61, 3.672, 1.072], [9.573, 2.552, 6.147], [0.842, 0.138, 5.896], [6.577, 8.022, 1.186], [4.648, 5.995, 0.583], [6.463, 4.324, 0.053], [2.659, 2.09, 6.304], [3.227, 0.013, 4.711], [3.7, 8.421, 2.748], [0.833, 8.219, 3.858], [2.564, 6.253, 3.967], [9.306, 1.578, 3.69], [7.786, 9.827, 9.589]], "Si": [[2.382, 0.588, 5.967], [4.524, 5.679, 6.28], [4.3, 8.569, 7.278], [0.135, 8.039, 8.789], [9.878, 6.315, 1.141], [9.135, 1.135, 2.18], [1.123, 0.999, 9.7], [4.375, 0.617, 9.19], [5.582, 4.796, 1.382], [1.065, 3.542, 1.67], [5.994, 0.932, 6.619], [9.226, 8.128, 3.33], [2.132, 4.776, 4.549], [3.847, 0.071, 3.235], [8.054, 8.686, 0.741], [6.509, 4.867, 8.364]], "Y": [[5.839, 4.127, 4.267], [2.555, 5.613, 9.563], [7.193, 1.978, 9.309], [0.343, 4.176, 7.701], [5.98, 7.72, 3.419], [1.589, 7.419, 6.16], [7.382, 7.76, 6.624]]}}, "run_times": ["a learned potential's quench at 7 K/ps in LAMMPS, 4 melts to a run, 4 runs (400 atoms): 2,864 to 2,956 s each on 4 vCPUs (Intel Xeon).", "a learned potential's quench of 6 small cells in LAMMPS (78 atoms): 371 s on 4 vCPUs (AMD EPYC).", "r²SCAN relaxation, 6 runs (78 to 80 atoms): 16 to 62 s each on 16 vCPUs (AMD EPYC, Intel Xeon).", "r²SCAN single point, 6 runs (78 to 80 atoms): 8 to 15 s each on 16 vCPUs (AMD EPYC, Intel Xeon).", "HSE06 single point, 6 runs (78 to 80 atoms): 12 to 30 s each on 16 vCPUs (AMD EPYC, Intel Xeon)."]}